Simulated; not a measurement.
{"property": "nucleation of a metal on a surface: a small cluster, flat against heaped", "metal": "In", "atoms": 2, "substrate": "bare TiC(100)", "series": ["In clusters on bare TiC(100), by the number of atoms", "Clusters of 2 atoms on bare TiC(100), by the metal", "Clusters of 2 In atoms, by the substrate"], "slab": "The slab was cut from the bulk crystal, with 4 atomic layers. The lowest 2 are held at the bulk's places. Its cell has 104 atoms. ", "method": "Plane-wave PAW DFT, with a dipole correction, a 3×3 k-mesh and 0.15 eV of Gaussian smearing, from which the energies are extrapolated to none. r²SCAN+rVV10 (cutoff 450 eV) chose the structures. RPBE (420 eV) and PBEsol (420 eV) relaxed those again wherever they give a value, with no wider search. All are on r²SCAN+rVV10's lattice. In the DFT code each final energy had a search for lower electronic states with collinear spins, which doesn't try every magnetic order. There is no spin–orbit, zero-point or thermal term, and no vibrations were calculated. The free atom is in each method's lowest state, which needn't be the real atom's.", "search": "The learned potentials PET-MAD-S v1.6.0 and PET-OMat-S v1.0.0 (with D3) and a third one relaxed 350 random, grown and altered starts, and any that split or came within 4.3 Å of its periodic image was dropped. r²SCAN+rVV10 at 450 eV on a 2×2 k-mesh shifted off Γ began to relax 9 of their low structures, and went on with 5, of which 3 had the full settings. A potential also chose some of the relaxations' steps, but every structure here ends on DFT's own forces (at most 0.06 eV/Å, or 0.08 in the other relaxed methods).", "definitions": "A cluster is heaped if an atom sits on top of others, or stands over 1.2 Å above one and clearly further from the slab, so an upright one counts. Any other is called flat, and can be tilted, puckered or even three-dimensional. Either may be a saddle. One under which a bond of the slab has parted counts apart, as reacted. Reactions, alloying and defects weren't searched for. But for their difference, the energies are of the lower of flat and heaped, and a positive binding is a gain.", "known_errors": "This method missed our own marks against measurements. In r²SCAN+rVV10, dimers' binding on metals had a median error of 47% (0.09 eV; always guessing the measured median gives 34%), too strong in 6 of 14, with the right sign in 10 of 11 changes over 0.1 eV. Lone atoms' binding, nearly all on metals, had a median error of 26% (0.53 eV; always guessing the measured median gives 15%), too strong in 21 of 26, with the right sign in 48 of 62 changes over 0.1 eV. Whether the flat cluster of six is the lower gave the observed wetting in 50 of 59 pairs, and wrongly said 'wets' in 9 and 'does not wet' in 0, while guessing that metals alone are wetted gets 50. No nitride, silica or passivated face was among these. A search of twice the effort from another seed, on 25 random pairs of this sort, ended over 0.1 eV lower for 8 of 129 structures and as much higher for 1 (by at most 1.2 eV, or 11% of that one's binding against free atoms). It found 6 forms that the first hadn't, and missed 3. With a denser mesh (and a metal one layer thicker) or a wider sheet, the binding per atom of 12 clusters of four against free atoms moved by at most 0.09 eV (2%). Heaped less flat moved by at most 0.11 eV (10% of its mean size), but for one case whose new search missed the lowest heap, by 2.0 eV.", "energies_eV": {"binding per atom, against lone adatoms": {"r²SCAN+rVV10": 0.04, "RPBE": -0.01, "PBEsol": 0.08}, "binding of the last atom, against a lone adatom": {"r²SCAN+rVV10": 0.08, "RPBE": -0.01, "PBEsol": 0.17}, "binding per atom, against free atoms": {"r²SCAN+rVV10": 2.34, "RPBE": 1.63, "PBEsol": 2.36}}, "agreement_on_the_sign": {"binding per atom, against lone adatoms": "too close to tell, as a value is within 0.04 eV of zero"}, "forms_not_found": {"heaped": "Of the heaped structures that r²SCAN+rVV10 followed, 1 became flat."}, "structures_in_r²SCAN+rVV10": {"surface_cell_ang": [[11.02, 0.0], [0.0, 11.02]], "flat": {"shape": "a line", "raised_atoms": 0, "distances_between_neighbours_ang": [3.22], "each_atom's_nearest_in_the_slab_ang": ["C 2.35", "C 2.35"], "heights_over_the_clean_slab's_highest_atom_but_H_ang": [2.38, 2.38], "largest_move_of_a_slab_atom_but_H_ang": 0.06, "bader_charge_e": 0.65, "atoms'_Hirshfeld_moments_muB": [0.0, 0.0], "moment_of_the_cell_muB": 0.0, "work_function_eV": 4.27, "binding_within_the_cluster_lifted_off_and_frozen_eV": 1.37, "binding_of_that_frozen_cluster_to_the_slab_eV": 3.3, "distance_to_its_periodic_image_ang": 9.0, "atoms_from_its_middle_ang": ["In 1.16 -1.12 0.00", "In -1.16 1.12 0.00"], "nearest_slab_atoms_ang": ["C 1.29 -0.84 -2.33", "C -1.29 0.84 -2.33", "Ti 1.71 -2.99 -2.49", "Ti -1.71 2.99 -2.49", "Ti 0.87 1.29 -2.50", "Ti -0.88 -1.29 -2.50"]}}, "lone_adatom": {"binding_against_the_free_atom_eV": {"r²SCAN+rVV10": 2.3, "RPBE": 1.63, "PBEsol": 2.28}, "in_r²SCAN+rVV10": {"each_atom's_nearest_in_the_slab_ang": ["C 2.34"], "heights_over_the_clean_slab's_highest_atom_but_H_ang": [2.42], "largest_move_of_a_slab_atom_but_H_ang": 0.08, "bader_charge_e": 0.46, "atoms'_Hirshfeld_moments_muB": [0.0], "moment_of_the_cell_muB": 0.0, "work_function_eV": 4.22}}, "free_atom's_unpaired_electrons": {"r²SCAN+rVV10": 1.0, "RPBE": 1.0, "PBEsol": 1.0}, "clean_slab_in_r²SCAN+rVV10": {"work_function_eV": 4.5}, "run_times": ["relaxations with a learned potential, and not DFT, 5 runs (105 to 106 atoms): 1 to 7 s each on one shared H100.", "search for a cluster's structures on the learned potential PET-MAD-S v1.6.0, 2 runs (105 to 106 atoms): 180 to 324 s each on 8 vCPUs (AMD EPYC).", "search for a cluster's structures on the learned potential PET-OMat-S v1.0.0, 2 runs (105 to 106 atoms): 98 to 256 s each on 8 vCPUs (AMD EPYC).", "r²SCAN+rVV10 points of a first look at a cluster, in the DFT code, 5 runs (105 to 106 atoms): 10 to 19 s each on one H100.", "r²SCAN+rVV10 points of a first look at a cluster (first steps chosen on PET-MAD-S v1.6.0, corrected to them), in the DFT code, 2 runs (106 atoms): 26 to 34 s each on one H100.", "r²SCAN+rVV10 points of a first look at a cluster (first steps chosen on PET-OMat-S v1.0.0, corrected to them), in the DFT code, 5 runs (105 to 106 atoms): 16 to 19 s each on one H100.", "r²SCAN+rVV10 points that relax a cluster, with the search for lower states (first steps chosen on PET-OMat-S v1.0.0, corrected to them), in the DFT code, 3 runs (105 to 106 atoms): 36 to 49 s each on one H100.", "r²SCAN+rVV10 points that relax a cluster, with the search for lower states (first steps chosen on PET-MAD-S v1.6.0, corrected to them), in the DFT code (106 atoms): 213 s on one H100.", "RPBE points that relax a cluster, with the search for lower states (first steps chosen on PET-MAD-S v1.6.0, corrected to them), in the DFT code (106 atoms): 33 s on one H100.", "PBEsol points that relax a cluster, with the search for lower states (first steps chosen on PET-MAD-S v1.6.0, corrected to them), in the DFT code (106 atoms): 28 s on one H100.", "r²SCAN+rVV10 single points of a cluster lifted off its slab, with the search for lower states, in the DFT code (2 atoms): 17 s on one H100.", "r²SCAN+rVV10 relaxation of a clean slab (104 atoms): 403 s on 16 vCPUs (AMD EPYC).", "test of whether clusters break a slab's bonds, on the learned potential PET-MAD-S v1.6.0 (108 atoms): 83 s on 4 vCPUs (Intel Xeon).", "test of whether clusters break a slab's bonds, on the learned potential PET-OMat-S v1.0.0 (108 atoms): 54 s on 4 vCPUs (Intel Xeon).", "drawing of a cluster's random starts, 14 runs (105 to 110 atoms): 3 to 4 s each on 4 vCPUs (AMD EPYC, Intel Xeon).", "RPBE relaxation of a clean slab, 2 runs (104 atoms): 24 to 392 s each on 16 vCPUs (AMD EPYC).", "RPBE points that relax a cluster, with the search for lower states (first steps chosen on PET-OMat-S v1.0.0, corrected to them), in the DFT code (105 atoms): 30 s on one H100.", "PBEsol relaxation of a clean slab, 2 runs (104 atoms): 23 to 453 s each on 16 vCPUs (AMD EPYC).", "PBEsol points that relax a cluster, with the search for lower states (first steps chosen on PET-OMat-S v1.0.0, corrected to them), in the DFT code (105 atoms): 26 s on one H100.", "r²SCAN+rVV10 single point of a clean slab, with the search for lower states, in the DFT code (104 atoms): 398 s on 16 vCPUs (AMD EPYC).", "r²SCAN+rVV10 states of a free atom in the DFT code (1 atoms): 169 s on 8 vCPUs (AMD EPYC).", "RPBE single point of a clean slab, with the search for lower states, in the DFT code (104 atoms): 231 s on 16 vCPUs (AMD EPYC).", "RPBE states of a free atom in the DFT code (1 atoms): 86 s on 8 vCPUs (AMD EPYC).", "PBEsol single point of a clean slab, with the search for lower states, in the DFT code (104 atoms): 243 s on 16 vCPUs (AMD EPYC).", "PBEsol states of a free atom in the DFT code (1 atoms): 49 s on 8 vCPUs (AMD EPYC)."]}